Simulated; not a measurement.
{"property": "how strain changes a point defect's energies", "host": "β-Ga2O3", "formula": "Ga2O3", "defect": "Cr on a site of Ga", "symbol": "Cr_Ga", "method": "Plane-wave PAW DFT, in a supercell of 170 sites with one k-point away from Γ, Gaussian smearing of 0.01 eV and no symmetry, at 0 K and without vibrations, dispersion or spin–orbit coupling. Each charge starts from its own lowest site, structure and spin, which a search of many sites, rebonded shapes and random moves had found in r²SCAN and HSE06, without strain. HSE06 relaxed the atoms to 0.005 eV/Å without strain, and to 0.01 at each strain of the series. DD-r²SCAN and r²SCAN each moved the atoms again, without strain. Each method has its own lattice and elastic constants, and its cutoff's middle is 510 eV in HSE06, 570 eV in DD-r²SCAN and 570 eV in r²SCAN. DD-r²SCAN is a dielectric-dependent global hybrid on r²SCAN, whose 26.5% of exact exchange is the inverse of r²SCAN's optical permittivity. G₀W₀ gives only the slope of the host's gap, on r²SCAN's orbitals and lattice and among 4×2×2 k-points, and warned that its gap or screening isn't converged. Each relaxed cell was searched for lower electronic states, with an open shell's net spin held. A strained one starts from the unstrained structure and magnetic order, so another form may come lower under strain. Dipoles come from the stress less the perfect supercell's, averaged over the defect's own symmetry. Charged formation energies have Kumagai and Oba's correction, with r²SCAN's static permittivity and its slope in the strain. Their dipoles take the band edge's own slope, in place of the program's estimated offset.", "known_error": "Against measurements, and as a share of their mean size, HSE06 missed the volumes of 12 dopants in Si, Ge, GaAs and diamond by 20% on average, the pressure shifts of 16 levels in Si, Ge, GaAs and InP by 19%, and the traceless dipoles of 6 defects in Si and diamond by 26%, with every clear sign right. Most of those levels' shifts are largely the band's own. No other host was checked, and so no oxide or nitride.", "definitions": "Strain and stress are positive in tension. The conventional cell's a lies along x and its b in the plane of x and y, and tensors are listed as xx, yy, zz, yz, xz and xy. The elastic dipole is minus the formation energy's slope in the strain, with the atoms' chemical potentials fixed. The relaxation volume is that energy's slope in the pressure, where 1 Å³ is 6.24 meV/GPa. It's the crystal's change of volume at a fixed number of sites. An atom's listed neighbours are only its nearest, and may leave out bonds that are over about a tenth longer. A charged defect's values depend on where its electrons go, and have the Fermi level tied to the valence band's top unless they name the conduction band. Where a strain splits either edge, dipoles and slopes take its mean, while the series takes the highest valence state and the lowest conduction one. Under biaxial strain the crystal is a film on the named plane with a free face, and under uniaxial stress a bar along the named direction with free sides, both by linear elasticity. The values hold only for the printed form and its copies under the host's symmetry. Any form on an unlike site or along an unlike bond wasn't strained, though it can lie close in energy and have slopes of the other sign.", "notes": ["By the search it can also take the charge +3, at which it wasn't strained.", "All the methods share a supercell and k-point that needn't have the host's symmetry. Where an unpaired electron has nearly equal orbitals to choose from, that can pick one or turn the dipole."], "host_crystal": {"space_group": "C2/m", "a_b_c_Å": {"HSE06": [12.279, 3.042, 5.808], "DD-r²SCAN": [12.163, 3.017, 5.77], "r²SCAN": [12.256, 3.04, 5.809]}, "β_in_HSE06_degrees": 103.8, "volume_per_atom_Å3": {"HSE06": 10.53, "DD-r²SCAN": 10.28, "r²SCAN": 10.51}, "bulk_modulus_GPa": {"HSE06": 181, "DD-r²SCAN": 197, "r²SCAN": 181}, "elastic_constants_in_HSE06_GPa": {"C11": 246, "C12": 127, "C13": 135, "C15": -19, "C22": 357, "C23": 81, "C25": 14, "C33": 358, "C35": 8, "C44": 52, "C46": 18, "C55": 76, "C66": 99}, "band_gap_eV": {"HSE06": 4.19, "DD-r²SCAN": 5.74, "r²SCAN": 3.02}, "gap_under_pressure_meV_per_GPa": {"HSE06": 46.3, "DD-r²SCAN": 44.7, "r²SCAN": 45.0, "G₀W₀": 53.8}, "dipole_to_add_per_unit_charge_for_the_conduction_band_in_HSE06_eV": [8.4, 7.8, 9.0, 0.0, -0.6, 0.0]}, "states": [{"charge": 2, "net_spin_μB": 1, "structure_in_HSE06": {"point_group_within_0.04_Å": "m", "in_words": "One Cr has 4 O at 1.67 to 1.71 Å, and lies on a site of Ga, which in the perfect crystal has 4 neighbours at a mean 1.84 Å. The largest moments, in μB, are 0.95 on Cr.", "nearest_atoms_Å": ["Cr 0.00 0.00 0.00", "O 0.41 0.00 1.61", "O 1.20 0.00 -1.18", "O -0.93 -1.41 -0.27", "O -0.93 1.41 -0.27"]}, "Bader_charges_and_volumes_in_HSE06": "Cr +2.19 e and 7.2 Å³; the perfect host's Ga +2.01 e and 7.7 Å³; the perfect host's O -1.34 e and 12.4 Å³", "elastic_dipole_eV": {"HSE06": [1.1, 1.5, 2.0, 0.0, 1.2, 0.0], "r²SCAN": [0.2, 1.1, 2.0, 0.0, 0.7, 0.0]}, "relaxation_volume_Å3": {"HSE06": 1.3, "DD-r²SCAN": 1.1, "r²SCAN": 0.8}, "relaxation_volume_with_the_Fermi_level_at_the_conduction_band_Å3": {"HSE06": 16.1, "DD-r²SCAN": 15.4, "r²SCAN": 15.3}, "slopes_of_the_formation_energy": {"meV_per_%_of_biaxial_strain": {"(0 0 1)": {"HSE06": -15, "DD-r²SCAN": -15, "r²SCAN": -1}}, "meV_per_%_of_strain_under_uniaxial_stress": {"[1 0 0]": {"HSE06": -4, "DD-r²SCAN": -2, "r²SCAN": 5}}}}, {"charge": 1, "net_spin_μB": 2, "structure_in_HSE06": {"point_group_within_0.04_Å": "m", "in_words": "One Cr has 6 O at 1.85 to 2.02 Å, and lies on a site of Ga, which in the perfect crystal has 6 neighbours at a mean 2.00 Å. The largest moments, in μB, are 1.93 on Cr.", "nearest_atoms_Å": ["Cr 0.00 0.00 0.00", "O -1.82 -0.01 -0.29", "O 0.32 1.42 -1.15", "O 0.33 -1.45 -1.15", "O 1.85 -0.01 0.63", "O -0.15 -1.48 1.37", "O -0.15 1.48 1.37"]}, "Bader_charges_and_volumes_in_HSE06": "Cr +2.18 e and 6.8 Å³", "elastic_dipole_eV": {"HSE06": [-3.3, -2.5, -1.9, 0.0, -0.4, 0.0], "DD-r²SCAN": [-3.0, -2.0, -1.7, 0.7, -0.2, 0.2], "r²SCAN": [-2.9, -2.0, -1.4, 0.0, -0.4, 0.0]}, "relaxation_volume_Å3": {"HSE06": -2.4, "DD-r²SCAN": -1.9, "r²SCAN": -2.0}, "relaxation_volume_with_the_Fermi_level_at_the_conduction_band_Å3": {"HSE06": 5.0, "DD-r²SCAN": 5.2, "r²SCAN": 5.2}, "slopes_of_the_formation_energy": {"meV_per_%_of_biaxial_strain": {"(0 0 1)": {"HSE06": 47, "DD-r²SCAN": 40, "r²SCAN": 41}}, "meV_per_%_of_strain_under_uniaxial_stress": {"[1 0 0]": {"HSE06": 21, "DD-r²SCAN": 20, "r²SCAN": 20}}}}, {"charge": 0, "net_spin_μB": 3, "structure_in_HSE06": {"point_group_within_0.04_Å": "m", "in_words": "One Cr has 6 O at 1.96 to 2.04 Å, and lies on a site of Ga, which in the perfect crystal has 6 neighbours at a mean 2.00 Å. The largest moments, in μB, are 2.77 on Cr.", "nearest_atoms_Å": ["Cr 0.00 0.00 0.00", "O -1.92 0.00 -0.40", "O 0.33 -1.52 -1.21", "O 0.33 1.52 -1.21", "O 1.90 0.00 0.63", "O -0.16 -1.52 1.35", "O -0.16 1.52 1.35"]}, "Bader_charges_and_volumes_in_HSE06": "Cr +1.94 e and 7.7 Å³", "elastic_dipole_eV": {"HSE06": [0.1, 0.1, 0.1, 0.0, 0.3, 0.0], "DD-r²SCAN": [0.6, 0.6, 0.6, 0.0, 0.3, 0.0], "r²SCAN": [0.2, 0.3, 0.3, 0.0, 0.3, 0.0]}, "relaxation_volume_Å3": {"HSE06": 0.1, "DD-r²SCAN": 0.5, "r²SCAN": 0.2}, "slopes_of_the_formation_energy": {"meV_per_%_of_biaxial_strain": {"(0 0 1)": {"HSE06": -2, "DD-r²SCAN": -8, "r²SCAN": -3}}, "meV_per_%_of_strain_under_uniaxial_stress": {"[1 0 0]": {"HSE06": -1, "DD-r²SCAN": -3, "r²SCAN": -1}}}}], "levels": [{"transition": "(+2/+1)", "notes": ["These charges' lowest forms are different centres, on unlike sites. So this level and its shifts hold only if the defect can move from one to the other."], "above_the_valence_band_eV": {"HSE06": 0.9, "DD-r²SCAN": 1.09, "r²SCAN": 0.45}, "growth_of_its_distance_from_the_valence_band_meV_per_GPa": {"HSE06": -23, "DD-r²SCAN": -19, "r²SCAN": -18}, "growth_of_its_distance_from_the_conduction_band_meV_per_GPa": {"HSE06": 69, "DD-r²SCAN": 64, "r²SCAN": 63}}, {"transition": "(+1/0)", "above_the_valence_band_eV": {"HSE06": 1.2, "DD-r²SCAN": 1.53, "r²SCAN": 0.8}, "growth_of_its_distance_from_the_valence_band_meV_per_GPa": {"HSE06": 15, "DD-r²SCAN": 15, "r²SCAN": 14}, "growth_of_its_distance_from_the_conduction_band_meV_per_GPa": {"HSE06": 31, "DD-r²SCAN": 30, "r²SCAN": 31}}], "agreement_of_the_methods": "Each of the defect's volumes and slopes has 3 methods. Of the 12 that aren't close to zero, they agree on every sign, and their range is a median 12% of the largest size. They agree on the order of the charges' volumes.", "series_in_HSE06": {"hydrostatic_pressure": {"volume_change_%": [-1.5, 0.0, 1.5], "pressure_GPa": [2.8, 0.0, -2.63], "band_gap_eV": [4.316, 4.19, 4.065], "charge_+2": {"change_in_formation_energy_meV": [22, 0, -27], "the_same_at_the_conduction_band_meV": [274, 0, -278], "mean_distance_from_Cr_to_its_4_nearest_O_Å": [1.688, 1.691, 1.693]}, "charge_+1": {"change_in_formation_energy_meV": [-40, 0, 39], "the_same_at_the_conduction_band_meV": [86, 0, -86], "mean_distance_from_Cr_to_its_6_nearest_O_Å": [1.923, 1.931, 1.939]}, "charge_0": {"change_in_formation_energy_meV": [2, 0, -2], "mean_distance_from_Cr_to_its_6_nearest_O_Å": [1.987, 1.996, 2.005]}, "(+2/+1)_between_different_centres_above_the_valence_band_eV": [0.835, 0.898, 0.964], "(+1/0)_above_the_valence_band_eV": [1.243, 1.202, 1.161]}, "biaxial_strain_on_(0 0 1)": {"strain_%": [-2.0, -1.0, 0.0, 1.0, 2.0], "stress_GPa": [-7.17, -3.62, 0.0, 3.62, 7.17], "volume_change_per_unit_strain": 1.39, "band_gap_eV": [4.386, 4.293, 4.19, 4.038, 3.861], "rise_of_the_valence_top_beyond_its_mean_slope_meV": [-2, -1, 0, 41, 98], "charge_+2": {"change_in_formation_energy_meV": [9, 11, 0, 59, 136], "the_same_at_the_conduction_band_meV": [401, 216, 0, -245, -523], "mean_distance_from_Cr_to_its_4_nearest_O_Å": [1.688, 1.689, 1.691, 1.693, 1.695]}, "charge_+1": {"change_in_formation_energy_meV": [-99, -48, 0, 86, 185], "the_same_at_the_conduction_band_meV": [97, 55, 0, -66, -144], "mean_distance_from_Cr_to_its_6_nearest_O_Å": [1.916, 1.923, 1.931, 1.938, 1.946]}, "charge_0": {"change_in_formation_energy_meV": [0, 1, 0, -3, -7], "mean_distance_from_Cr_to_its_6_nearest_O_Å": [1.979, 1.988, 1.996, 2.005, 2.014]}, "(+2/+1)_between_different_centres_above_the_valence_band_eV": [0.79, 0.839, 0.898, 0.924, 0.947], "(+1/0)_above_the_valence_band_eV": [1.3, 1.25, 1.202, 1.113, 1.01]}, "uniaxial_stress_along_[1 0 0]": {"strain_%": [-1.0, 0.0, 1.0], "stress_GPa": [-1.6, 0.0, 1.59], "volume_change_per_unit_strain": 0.39, "band_gap_eV": [4.221, 4.19, 4.157], "charge_+2": {"change_in_formation_energy_meV": [1, 0, -3], "the_same_at_the_conduction_band_meV": [63, 0, -70], "mean_distance_from_Cr_to_its_4_nearest_O_Å": [1.691, 1.691, 1.691]}, "charge_+1": {"change_in_formation_energy_meV": [-21, 0, 23], "the_same_at_the_conduction_band_meV": [9, 0, -10], "mean_distance_from_Cr_to_its_6_nearest_O_Å": [1.929, 1.931, 1.932]}, "charge_0": {"change_in_formation_energy_meV": [2, 0, -1], "mean_distance_from_Cr_to_its_6_nearest_O_Å": [1.994, 1.996, 1.998]}, "(+2/+1)_between_different_centres_above_the_valence_band_eV": [0.875, 0.898, 0.924], "(+1/0)_above_the_valence_band_eV": [1.225, 1.202, 1.177]}}, "run_times": ["HSE06 relaxation and search for lower states of the perfect supercell, in the DFT code (170 atoms): 29 s on one H200.", "HSE06 relaxation and search for lower states, in the DFT code, 3 runs (170 atoms): 29 to 54 s each on one H200.", "HSE06 relaxations and searches for lower states under strain of the perfect supercell, in the DFT code, 2 runs (170 atoms): 53 to 57 s each on one H200.", "HSE06 relaxations and searches for lower states under strain of the perfect supercell, in the DFT code (170 atoms): 91 s on one H100.", "HSE06 relaxations and searches for lower states under strain, in the DFT code, 3 runs (170 atoms): 182 to 346 s each on one H200.", "DD-r²SCAN relaxation and search for lower states of the perfect supercell, in the DFT code (170 atoms): 42 s on one H200.", "DD-r²SCAN relaxation and search for lower states, in the DFT code, 3 runs (170 atoms): 40 to 93 s each on one H200.", "r²SCAN relaxation and search for lower states of the perfect supercell, in the DFT code (170 atoms): 139 s on 8 vCPUs (AMD EPYC).", "r²SCAN relaxation and search for lower states, in the DFT code, 3 runs (170 atoms): 261 to 408 s each on 8 vCPUs (AMD EPYC, Intel Xeon)."]}